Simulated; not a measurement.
{"series": "Selective deposition: each precursor on a layer of AcOH [acetic acid] on amorphous WO₃ with 4.1 OH per nm² (a model of tungsten's native oxide)", "what_changes": "the precursor", "about": "These values are gathered from the members' own records, and the series may have further members that aren't given here. A pair of members is compared in the methods that have both. The methods disagree on it if two put it in opposite orders, each by more than any stated margin, and it's otherwise too close to tell if one is within that margin. Signs are counted likewise. A percentage is null where the mean size is within the margin. Agreement between methods doesn't show that they're right.", "quantities": [{"quantity": "the whole precursor's adsorption energy on the full layer, in eV", "methods_and_checks": ["Plane-wave PAW DFT on slabs in the DFT code. Learned potentials proposed the structures, r²SCAN+rVV10 converged them, and any other method is a single point on those. Energies have no zero-point terms. Each member has the fastest of its searched reactions, by transition-state theory at 250 °C and 10 Pa, so the sort can change along the series. A product can fall back until its by-product leaves, or until a further step uses it up, which is assumed to take a second. An H atom that splits off an arriving molecule on a metal is assumed not to return. The layer is one packing in a small periodic cell, on an ideal slab, and a missing molecule repeats in every cell. A real layer has a range of gaps, and boundaries and dirt, and can spread aside to make room. A co-reactant can also change it, as by hydrolysing a silane's remaining ligands. So these numbers don't say whether a real film grows. No barrier in a layer has been checked against a measurement. Forty cases on layers were searched again, from another seed and with twice the effort. In r²SCAN+rVV10, 76 bound states moved by 0.06 eV on average (5% of the binding), and three were lower by 0.2 to 0.9 eV. 126 reactions' tops moved by 0.15 eV (13% of their mean distance from the gas's level): 12 were lower by 0.2 to 1.3 eV, and 14 higher by 0.2 to 1.0. So the fastest rate at 250 °C moved over a hundredfold on 17 of 75 faces. Both searches share their potentials and their rules for sites, and can miss the same path. These are calculated steps on ideal slabs, and no forecast of whether or where a film grows, even where the methods agree. A rule that we built on such steps called 22 of 50 published cases of selective deposition rightly (44%), where always saying “no selectivity” gets 25."], "members": [{"member": "Hf(NMe₂)₄ [tetrakis(dimethylamido)hafnium]", "r²SCAN+rVV10": -1.69, "rev-vdW-DF2": -1.37, "optB88-vdW": -1.88, "HSE06-D3(BJ)": -1.32}, {"member": "HfCl₄ [hafnium tetrachloride]", "r²SCAN+rVV10": -1.44, "rev-vdW-DF2": -1.14, "optB88-vdW": -1.43, "HSE06-D3(BJ)": -1.46, "ωB97M-V": -1.57}, {"member": "MoCl₅ [molybdenum pentachloride]", "r²SCAN+rVV10": -1.13, "rev-vdW-DF2": -0.97, "optB88-vdW": -1.22, "HSE06-D3(BJ)": -1.31}, {"member": "MoO₂Cl₂ [dichlorodioxomolybdenum]", "r²SCAN+rVV10": -0.93, "rev-vdW-DF2": -0.72, "optB88-vdW": -0.99, "HSE06-D3(BJ)": -1.05, "ωB97M-V": -0.94}, {"member": "Ru(EtCp)₂ [bis(ethylcyclopentadienyl)ruthenium]", "r²SCAN+rVV10": -0.9, "rev-vdW-DF2": -0.79, "optB88-vdW": -1.18, "HSE06-D3(BJ)": -0.93}, {"member": "Ru(tmm)(CO)₃ [tricarbonyl(trimethylenemethane)ruthenium]", "r²SCAN+rVV10": -0.78, "rev-vdW-DF2": -0.64, "optB88-vdW": -0.97, "HSE06-D3(BJ)": -0.87}], "agreement": {"margin": 0.1, "all methods": {"on_each_member's_sign": {"agree": 6, "disagree": 0}, "on_each_pair's_order": {"agree": 9, "disagree": 2, "too_close_to_tell": 4}}, "rev-vdW-DF2 against r²SCAN+rVV10": {"on_each_member's_sign": {"agree": 6, "disagree": 0}, "on_each_pair's_order": {"agree": 13, "disagree": 0, "too_close_to_tell": 2}, "mean_difference": 0.207, "mean_absolute_difference_as_percent_of_the_mean_size": 18.0, "mean_absolute_difference_in_changes_between_members_as_percent_of_their_mean_size": 24.8}, "optB88-vdW against r²SCAN+rVV10": {"on_each_member's_sign": {"agree": 6, "disagree": 0}, "on_each_pair's_order": {"agree": 12, "disagree": 0, "too_close_to_tell": 3}, "mean_difference": -0.133, "mean_absolute_difference_as_percent_of_the_mean_size": 11.9, "mean_absolute_difference_in_changes_between_members_as_percent_of_their_mean_size": 30.5}, "HSE06-D3(BJ) against r²SCAN+rVV10": {"on_each_member's_sign": {"agree": 6, "disagree": 0}, "on_each_pair's_order": {"agree": 11, "disagree": 1, "too_close_to_tell": 3}, "mean_difference": -0.0117, "mean_absolute_difference_as_percent_of_the_mean_size": 11.8, "mean_absolute_difference_in_changes_between_members_as_percent_of_their_mean_size": 48.8}, "ωB97M-V against r²SCAN+rVV10": {"on_each_member's_sign": {"agree": 2, "disagree": 0}, "on_each_pair's_order": {"agree": 1, "disagree": 0}, "mean_difference": -0.07, "mean_absolute_difference_as_percent_of_the_mean_size": 5.9, "mean_absolute_difference_in_changes_between_members_as_percent_of_their_mean_size": 23.5}}}, {"quantity": "the energy of the fastest reaction's top on the full layer, from the reactants, in eV", "methods_and_checks": ["Plane-wave PAW DFT on slabs in the DFT code. Learned potentials proposed the structures, r²SCAN+rVV10 converged them, and any other method is a single point on those. Energies have no zero-point terms. Each member has the fastest of its searched reactions, by transition-state theory at 250 °C and 10 Pa, so the sort can change along the series. A product can fall back until its by-product leaves, or until a further step uses it up, which is assumed to take a second. An H atom that splits off an arriving molecule on a metal is assumed not to return. The layer is one packing in a small periodic cell, on an ideal slab, and a missing molecule repeats in every cell. A real layer has a range of gaps, and boundaries and dirt, and can spread aside to make room. A co-reactant can also change it, as by hydrolysing a silane's remaining ligands. So these numbers don't say whether a real film grows. No barrier in a layer has been checked against a measurement. Forty cases on layers were searched again, from another seed and with twice the effort. In r²SCAN+rVV10, 76 bound states moved by 0.06 eV on average (5% of the binding), and three were lower by 0.2 to 0.9 eV. 126 reactions' tops moved by 0.15 eV (13% of their mean distance from the gas's level): 12 were lower by 0.2 to 1.3 eV, and 14 higher by 0.2 to 1.0. So the fastest rate at 250 °C moved over a hundredfold on 17 of 75 faces. Both searches share their potentials and their rules for sites, and can miss the same path. These are calculated steps on ideal slabs, and no forecast of whether or where a film grows, even where the methods agree. A rule that we built on such steps called 22 of 50 published cases of selective deposition rightly (44%), where always saying “no selectivity” gets 25."], "members": [{"member": "Hf(NMe₂)₄ [tetrakis(dimethylamido)hafnium]", "note": "O–H* + Hf(NMe₂)₄ → O–Hf(NMe₂)₃* + HNMe₂. Its top is a constrained structure, and no saddle. Somewhere on its path other bonds changed too, or an inhibitor was pushed up.", "r²SCAN+rVV10": -0.87, "rev-vdW-DF2": -0.64, "optB88-vdW": -1.09, "HSE06-D3(BJ)": -0.41}, {"member": "HfCl₄ [hafnium tetrachloride]", "note": "O–H* + HfCl₄ → O–HfCl₃* + HCl. Its top is a constrained structure, and no saddle. Somewhere on its path other bonds changed too, or an inhibitor was pushed up.", "r²SCAN+rVV10": 0.24, "rev-vdW-DF2": 0.51, "optB88-vdW": 0.24, "HSE06-D3(BJ)": 0.3, "ωB97M-V": 0.21}, {"member": "MoCl₅ [molybdenum pentachloride]", "note": "MoCl₅ → MoCl₄* + Cl*.", "r²SCAN+rVV10": -0.65, "rev-vdW-DF2": -0.46, "optB88-vdW": -0.73, "HSE06-D3(BJ)": -0.67}, {"member": "MoO₂Cl₂ [dichlorodioxomolybdenum]", "note": "O–H* + MoO₂Cl₂ → O–MoO₂Cl* + HCl.", "r²SCAN+rVV10": 0.56, "rev-vdW-DF2": 0.81, "optB88-vdW": 0.54, "HSE06-D3(BJ)": 0.68, "ωB97M-V": 0.5}, {"member": "Ru(EtCp)₂ [bis(ethylcyclopentadienyl)ruthenium]", "note": "O–H* + Ru(EtCp)₂ → O–Ru(EtCp)* + EtCpH. Its top is a constrained structure, and no saddle. Somewhere on its path other bonds changed too, or an inhibitor was pushed up.", "r²SCAN+rVV10": 2.08, "rev-vdW-DF2": 2.17, "optB88-vdW": 1.57, "HSE06-D3(BJ)": 2.57}, {"member": "Ru(tmm)(CO)₃ [tricarbonyl(trimethylenemethane)ruthenium]", "note": "Ru(tmm)(CO)₃ → Ru(tmm)(CO)₂* + CO. Its top is a constrained structure, and no saddle.", "r²SCAN+rVV10": 0.95, "rev-vdW-DF2": 1.05, "optB88-vdW": 0.67, "HSE06-D3(BJ)": 0.96}], "agreement": {"margin": 0.1, "all methods": {"on_each_member's_sign": {"agree": 6, "disagree": 0}, "on_each_pair's_order": {"agree": 14, "disagree": 1}}, "rev-vdW-DF2 against r²SCAN+rVV10": {"on_each_member's_sign": {"agree": 6, "disagree": 0}, "on_each_pair's_order": {"agree": 15, "disagree": 0}, "mean_difference": 0.188, "mean_absolute_difference_as_percent_of_the_mean_size": 21.1, "mean_absolute_difference_in_changes_between_members_as_percent_of_their_mean_size": 7.0}, "optB88-vdW against r²SCAN+rVV10": {"on_each_member's_sign": {"agree": 6, "disagree": 0}, "on_each_pair's_order": {"agree": 15, "disagree": 0}, "mean_difference": -0.185, "mean_absolute_difference_as_percent_of_the_mean_size": 20.7, "mean_absolute_difference_in_changes_between_members_as_percent_of_their_mean_size": 17.5}, "HSE06-D3(BJ) against r²SCAN+rVV10": {"on_each_member's_sign": {"agree": 6, "disagree": 0}, "on_each_pair's_order": {"agree": 14, "disagree": 1}, "mean_difference": 0.187, "mean_absolute_difference_as_percent_of_the_mean_size": 21.7, "mean_absolute_difference_in_changes_between_members_as_percent_of_their_mean_size": 19.9}, "ωB97M-V against r²SCAN+rVV10": {"on_each_member's_sign": {"agree": 2, "disagree": 0}, "on_each_pair's_order": {"agree": 1, "disagree": 0}, "mean_difference": -0.045, "mean_absolute_difference_as_percent_of_the_mean_size": 11.3, "mean_absolute_difference_in_changes_between_members_as_percent_of_their_mean_size": 9.4}}}, {"quantity": "the whole precursor's adsorption energy on the layer with one molecule missing, in eV", "methods_and_checks": ["Plane-wave PAW DFT on slabs in the DFT code. Learned potentials proposed the structures, r²SCAN+rVV10 converged them, and any other method is a single point on those. Energies have no zero-point terms. Each member has the fastest of its searched reactions, by transition-state theory at 250 °C and 10 Pa, so the sort can change along the series. A product can fall back until its by-product leaves, or until a further step uses it up, which is assumed to take a second. An H atom that splits off an arriving molecule on a metal is assumed not to return. The layer is one packing in a small periodic cell, on an ideal slab, and a missing molecule repeats in every cell. A real layer has a range of gaps, and boundaries and dirt, and can spread aside to make room. A co-reactant can also change it, as by hydrolysing a silane's remaining ligands. So these numbers don't say whether a real film grows. No barrier in a layer has been checked against a measurement. Forty cases on layers were searched again, from another seed and with twice the effort. In r²SCAN+rVV10, 76 bound states moved by 0.06 eV on average (5% of the binding), and three were lower by 0.2 to 0.9 eV. 126 reactions' tops moved by 0.15 eV (13% of their mean distance from the gas's level): 12 were lower by 0.2 to 1.3 eV, and 14 higher by 0.2 to 1.0. So the fastest rate at 250 °C moved over a hundredfold on 17 of 75 faces. Both searches share their potentials and their rules for sites, and can miss the same path. These are calculated steps on ideal slabs, and no forecast of whether or where a film grows, even where the methods agree. A rule that we built on such steps called 22 of 50 published cases of selective deposition rightly (44%), where always saying “no selectivity” gets 25."], "members": [{"member": "Hf(NMe₂)₄ [tetrakis(dimethylamido)hafnium]", "r²SCAN+rVV10": -1.6, "rev-vdW-DF2": -1.27, "optB88-vdW": -1.7, "HSE06-D3(BJ)": -1.45}, {"member": "HfCl₄ [hafnium tetrachloride]", "r²SCAN+rVV10": -1.51, "rev-vdW-DF2": -1.19, "optB88-vdW": -1.42, "HSE06-D3(BJ)": -1.51}, {"member": "MoCl₅ [molybdenum pentachloride]", "r²SCAN+rVV10": -1.09, "rev-vdW-DF2": -0.94, "optB88-vdW": -1.15, "HSE06-D3(BJ)": -1.21}, {"member": "MoO₂Cl₂ [dichlorodioxomolybdenum]", "r²SCAN+rVV10": -0.82, "rev-vdW-DF2": -0.65, "optB88-vdW": -0.84, "HSE06-D3(BJ)": -1.01, "ωB97M-V": -0.85}, {"member": "Ru(EtCp)₂ [bis(ethylcyclopentadienyl)ruthenium]", "r²SCAN+rVV10": -1.0, "rev-vdW-DF2": -0.88, "optB88-vdW": -1.27, "HSE06-D3(BJ)": -1.09}, {"member": "Ru(tmm)(CO)₃ [tricarbonyl(trimethylenemethane)ruthenium]", "r²SCAN+rVV10": -0.78, "rev-vdW-DF2": -0.65, "optB88-vdW": -0.95, "HSE06-D3(BJ)": -0.9}], "agreement": {"margin": 0.1, "all methods": {"on_each_member's_sign": {"agree": 6, "disagree": 0}, "on_each_pair's_order": {"agree": 11, "disagree": 2, "too_close_to_tell": 2}}, "rev-vdW-DF2 against r²SCAN+rVV10": {"on_each_member's_sign": {"agree": 6, "disagree": 0}, "on_each_pair's_order": {"agree": 12, "disagree": 0, "too_close_to_tell": 3}, "mean_difference": 0.203, "mean_absolute_difference_as_percent_of_the_mean_size": 17.9, "mean_absolute_difference_in_changes_between_members_as_percent_of_their_mean_size": 26.2}, "optB88-vdW against r²SCAN+rVV10": {"on_each_member's_sign": {"agree": 6, "disagree": 0}, "on_each_pair's_order": {"agree": 12, "disagree": 0, "too_close_to_tell": 3}, "mean_difference": -0.0883, "mean_absolute_difference_as_percent_of_the_mean_size": 10.4, "mean_absolute_difference_in_changes_between_members_as_percent_of_their_mean_size": 36.6}, "HSE06-D3(BJ) against r²SCAN+rVV10": {"on_each_member's_sign": {"agree": 6, "disagree": 0}, "on_each_pair's_order": {"agree": 11, "disagree": 0, "too_close_to_tell": 4}, "mean_difference": -0.0617, "mean_absolute_difference_as_percent_of_the_mean_size": 9.9, "mean_absolute_difference_in_changes_between_members_as_percent_of_their_mean_size": 33.4}}}, {"quantity": "the energy of the fastest reaction's top on the layer with one molecule missing, from the reactants, in eV", "methods_and_checks": ["Plane-wave PAW DFT on slabs in the DFT code. Learned potentials proposed the structures, r²SCAN+rVV10 converged them, and any other method is a single point on those. Energies have no zero-point terms. Each member has the fastest of its searched reactions, by transition-state theory at 250 °C and 10 Pa, so the sort can change along the series. A product can fall back until its by-product leaves, or until a further step uses it up, which is assumed to take a second. An H atom that splits off an arriving molecule on a metal is assumed not to return. The layer is one packing in a small periodic cell, on an ideal slab, and a missing molecule repeats in every cell. A real layer has a range of gaps, and boundaries and dirt, and can spread aside to make room. A co-reactant can also change it, as by hydrolysing a silane's remaining ligands. So these numbers don't say whether a real film grows. No barrier in a layer has been checked against a measurement. Forty cases on layers were searched again, from another seed and with twice the effort. In r²SCAN+rVV10, 76 bound states moved by 0.06 eV on average (5% of the binding), and three were lower by 0.2 to 0.9 eV. 126 reactions' tops moved by 0.15 eV (13% of their mean distance from the gas's level): 12 were lower by 0.2 to 1.3 eV, and 14 higher by 0.2 to 1.0. So the fastest rate at 250 °C moved over a hundredfold on 17 of 75 faces. Both searches share their potentials and their rules for sites, and can miss the same path. These are calculated steps on ideal slabs, and no forecast of whether or where a film grows, even where the methods agree. A rule that we built on such steps called 22 of 50 published cases of selective deposition rightly (44%), where always saying “no selectivity” gets 25."], "members": [{"member": "Hf(NMe₂)₄ [tetrakis(dimethylamido)hafnium]", "note": "Hf(NMe₂)₄ → HfC₈H₂₄N₄(H₂)*, with what it took from the face in brackets.", "r²SCAN+rVV10": -0.92, "rev-vdW-DF2": -0.51, "optB88-vdW": -1.01, "HSE06-D3(BJ)": -0.63}, {"member": "HfCl₄ [hafnium tetrachloride]", "note": "O–H* + HfCl₄ → O–HfCl₃* + HCl. Somewhere on its path other bonds changed too, or an inhibitor was pushed up.", "r²SCAN+rVV10": -0.59, "rev-vdW-DF2": -0.29, "optB88-vdW": -0.56, "HSE06-D3(BJ)": -0.47}, {"member": "MoCl₅ [molybdenum pentachloride]", "note": "MoCl₅ → MoCl₄* + Cl*.", "r²SCAN+rVV10": -0.61, "rev-vdW-DF2": -0.43, "optB88-vdW": -0.68, "HSE06-D3(BJ)": -0.59}, {"member": "MoO₂Cl₂ [dichlorodioxomolybdenum]", "note": "O–H* + MoO₂Cl₂ → O–MoO₂Cl* + HCl.", "r²SCAN+rVV10": 0.0, "rev-vdW-DF2": 0.24, "optB88-vdW": 0.03, "HSE06-D3(BJ)": 0.12, "ωB97M-V": 0.06}, {"member": "Ru(EtCp)₂ [bis(ethylcyclopentadienyl)ruthenium]", "note": "O–H* + Ru(EtCp)₂ → O–Ru(EtCp)* + EtCpH. Its top is a constrained structure, and no saddle.", "r²SCAN+rVV10": 0.38, "rev-vdW-DF2": 0.58, "optB88-vdW": 0.1, "HSE06-D3(BJ)": 0.61}, {"member": "Ru(tmm)(CO)₃ [tricarbonyl(trimethylenemethane)ruthenium]", "note": "O–H* + Ru(tmm)(CO)₃ → O–Ru(CO)₃(tmm·H)*. Its top is a constrained structure, and no saddle.", "r²SCAN+rVV10": 0.21, "rev-vdW-DF2": 0.38, "optB88-vdW": 0.09, "HSE06-D3(BJ)": 0.22}], "agreement": {"margin": 0.1, "all methods": {"on_each_member's_sign": {"agree": 3, "disagree": 0, "too_close_to_tell": 3}, "on_each_pair's_order": {"agree": 10, "disagree": 0, "too_close_to_tell": 5}}, "rev-vdW-DF2 against r²SCAN+rVV10": {"on_each_member's_sign": {"agree": 5, "disagree": 0, "too_close_to_tell": 1}, "on_each_pair's_order": {"agree": 13, "disagree": 0, "too_close_to_tell": 2}, "mean_difference": 0.25, "mean_absolute_difference_as_percent_of_the_mean_size": 55.4, "mean_absolute_difference_in_changes_between_members_as_percent_of_their_mean_size": 16.8}, "optB88-vdW against r²SCAN+rVV10": {"on_each_member's_sign": {"agree": 3, "disagree": 0, "too_close_to_tell": 3}, "on_each_pair's_order": {"agree": 11, "disagree": 0, "too_close_to_tell": 4}, "mean_difference": -0.0833, "mean_absolute_difference_as_percent_of_the_mean_size": 22.9, "mean_absolute_difference_in_changes_between_members_as_percent_of_their_mean_size": 21.2}, "HSE06-D3(BJ) against r²SCAN+rVV10": {"on_each_member's_sign": {"agree": 5, "disagree": 0, "too_close_to_tell": 1}, "on_each_pair's_order": {"agree": 12, "disagree": 0, "too_close_to_tell": 3}, "mean_difference": 0.132, "mean_absolute_difference_as_percent_of_the_mean_size": 29.2, "mean_absolute_difference_in_changes_between_members_as_percent_of_their_mean_size": 21.3}}}]}